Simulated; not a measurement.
{"reaction": "Pt(MeCp)(CH3)3 + SiH2Cl2 → Pt(MeCp)(CH3)2Cl + SiH2ClCH3", "what": "Exchange of ligands in the gas: CH3 on Pt changes places with Cl on the Si of SiH2Cl2.", "abbreviations": {"MeCp": "methylcyclopentadienyl, C6H7"}, "about": "One reaction of two uncharged molecules in the gas. The first is a precursor for atomic layer or chemical vapour deposition, a fragment of one or the product of its earlier exchanges, and the other a co-reactant, etchant, by-product or radical that it may meet. Such reactions run where doses overlap, and are only analogues of those on a surface. The reaction was listed by rule, so the same pair may react faster in another way, and its molecules may never have been made. Each is taken as a monomer, though some, such as BH3 and many of Al's, dimerise. Formulas show which atoms are joined, and no multiple bonds.", "method": {"program": "PySCF 2.15.1, in Gaussian basis sets with density fitting. Elements beyond Kr have scalar-relativistic core potentials, and lighter ones no relativity.", "search": "The learned potential OrbMol-v2 searched each molecule's shapes, conformers and spins. It sought the path from random guesses with the bonds half made, and by drawing the free molecules together, and followed each saddle down on both sides. Isomers of one complex are taken to interconvert freely.", "structures": "The lowest few forms of each molecule and the lowest path's saddles were relaxed in ωB97X-D3(BJ), in def2-TZVP with def2-SVP on C and H. So were that path's intermediates, and the reactants' complex and the deepest one where the potential binds them by over 34 kJ/mol, in one whole spin. That functional also gave the harmonic vibrations (by finite differences), the dipoles, the Mayer bond orders and the Hirshfeld charges, whose free atoms are spherical, spin-restricted Hartree–Fock ones.", "energies": "Single points on those structures in def2-TZVPD, with no counterpoise correction. ωB97M-V is the main method, and each molecule has the spin that is lowest in it. Open shells are unrestricted, and so is a singlet saddle, pair's complex or molecule with a partly filled d shell, where ωB97X-D3(BJ) finds that lower. Those states were tested for stability only in that functional, from which the others start. The d⁰ molecules of Cr, Ru and Os were tested too, unless a doubt says otherwise, but are taken as open shells only where all four functionals prefer that by 8 kJ/mol or more, since exact exchange favours it. Other singlet molecules are restricted and untested. r²SCAN has no exact exchange, and usually puts barriers too low. Spin–orbit coupling is left out, but for the levels of free O, OH and halogen atoms, which are from separate first-order PBE0 runs in our DFT code.", "thermal_terms": "Ideal gases at 1 bar, of rigid rotors with unscaled harmonic vibrations, each in one conformer. The entropy of modes under about 100 cm⁻¹ is damped by Grimme's formula. All the methods share these terms.", "rates": "Transition-state theory from the free reactants over each saddle, with Eckart's tunnelling. That is in series with their meeting, as hard spheres 5 Å across, and with the products' parting, by detailed balance with such a meeting (or for a single product, with its falling apart at kT/h). They're forward rates, in the limit of high pressure, with any complex in a steady state. An error of 10 kJ/mol changes one eightfold at 300 °C. The shared entropies' error can be tenfold too, and isn't in the spread."}, "known_errors": ["Against measurements on small molecules, ωB97M-V missed three of our five marks. Its reaction enthalpies are off by 7 kJ/mol on average (8%) in 27 cases with no transition metal, which passed, and by 20 (24%) in 14 with one, which missed. Its 16 rates of abstraction are off threefold on average, which passed. Its 12 other rates are off twentyfold, and their changes between like cases by 106%, which missed. The worst are its only two of transition metals: Ti(NMe2)4 with NH3 is ten million times too slow, for no known reason, and Fe(CO)4 with H2, which changes spin, 20,000 times too fast. Its 20 activation energies are off by 7 kJ/mol (42%), which missed. In that order CCSD(T), which lacks that Ti case, is off by 6%, 16%, elevenfold, eightfold and 21%. Four more cases have no calculated rate. Nearly all the rates are of silanes and germanes, and none is of Mo, W, Ru, Rh or Ir, nor of an exchange between centres, a silylation, an addition to an oxo or a transfer of O.", "In 47 random cases with a rate, most of them small, a separate search from other random starts gave one over ten times higher in 1 (2%), by 300,000 times, and over ten times lower in 2.", "DFT refines only the potential's lowest saddle for a stage, unless that fails. "], "molecules": {"Pt(MeCp)(CH3)3": {"spin": "singlet", "reacting_bonds": ["Pt–C 2.05 Å, order 0.95"], "charges_e": ["Pt +0.49"], "dipole_D": 1.75, "symmetry_number": 1}, "SiH2Cl2": {"spin": "singlet", "reacting_bonds": ["Si–Cl 2.04 Å, order 1.18"], "charges_e": ["Si +0.35"], "dipole_D": 1.23, "symmetry_number": 2}, "Pt(MeCp)(CH3)2Cl": {"spin": "singlet", "reacting_bonds": ["Pt–Cl 2.32 Å, order 0.79"], "charges_e": ["Pt +0.49"], "dipole_D": 5.04, "symmetry_number": 1}, "SiH2ClCH3": {"spin": "singlet", "reacting_bonds": ["Si–C 1.86 Å, order 1.13"], "charges_e": ["Si +0.35"], "dipole_D": 1.95, "symmetry_number": 1}}, "reaction_enthalpy_at_298_K_kJ_mol": {"ωB97M-V": 12.7, "PW6B95-D3(BJ)": 9.8, "PBE0-D3(BJ)": 9.5, "r²SCAN-D4": 9.7, "range": "3.2 kJ/mol, 31% of their mean size", "signs": "agree"}, "of_which_zero_point_kJ_mol": 0.0, "reaction_entropy_at_298_K_J_mol_K": 3.7, "ωB97M-V_reaction_free_energy_at_1_bar_kJ_mol": {"100 °C": 11.0, "200 °C": 10.1, "300 °C": 9.1, "400 °C": 8.0}, "paths": [{"whole_spin": "singlet", "tries": 216, "path": "The lowest found. A lower one may exist.", "stages": [{"imaginary_mode_cm-1": "113i", "enthalpy_over_the_free_reactants_at_298_K_kJ_mol": {"ωB97M-V": 155.2, "PW6B95-D3(BJ)": 147.3, "PBE0-D3(BJ)": 154.0, "r²SCAN-D4": 153.3, "range": "7.9 kJ/mol, 5% of their mean size", "signs": "agree"}, "of_which_zero_point_kJ_mol": 3.9, "entropy_at_298_K_J_mol_K": -189.4, "parting": ["Pt–C 2.71 Å, order 0.19", "Si–Cl 2.52 Å, order 0.49"], "forming": ["Pt–Cl 3.03 Å, order 0.35", "Si–C 1.89 Å, order 1.03"], "charge_on_the_first_reactants_atoms_e": 0.57, "structure_Å": "Pt 0.00 0.00 0.00; C -0.75 -0.63 -1.80; H -1.11 -1.66 -1.64; H -1.56 0.02 -2.14; H 0.05 -0.65 -2.55; C 2.68 -0.11 -0.39; H 2.66 0.84 0.17; H 3.43 0.01 -1.19; H 1.75 -0.30 -0.99; C 0.11 1.81 -0.95; H 0.75 2.46 -0.35; H -0.90 2.25 -1.04; H 0.54 1.69 -1.95; C -2.45 -2.25 0.85; H -3.16 -2.58 1.62; H -1.83 -3.11 0.55; H -3.02 -1.90 -0.02; C -1.57 -1.16 1.39; C -1.72 0.28 1.11; H -2.60 0.75 0.66; C -0.70 0.99 1.90; H -0.59 2.07 1.98; C 0.17 0.03 2.39; H 1.10 0.20 2.93; C -0.39 -1.30 2.09; H 0.10 -2.24 2.32; Cl 1.19 -2.78 -0.24; Si 3.19 -1.56 0.71; H 3.95 -2.66 0.11; H 2.47 -1.75 1.98; Cl 4.87 -0.50 1.59"}]}], "rates": {"°C": [100, 200, 300, 400], "log10_rate_constant_cm3_per_molecule_and_s": {"ωB97M-V": [-38.1, -33.3, -30.2, -27.9], "PW6B95-D3(BJ)": [-37.0, -32.4, -29.4, -27.3], "PBE0-D3(BJ)": [-37.9, -33.2, -30.1, -27.8], "r²SCAN-D4": [-37.8, -33.1, -30.0, -27.8], "range": [1.1, 0.9, 0.8, 0.6]}, "ωB97M-V_log10_chance_per_collision": [-28.5, -23.7, -20.7, -18.5], "ωB97M-V_limited_at_300_°C_by": "a saddle", "ωB97M-V_tunnelling_factor_at_the_highest_saddle": [1.0, 1.0, 1.0, 1.0]}, "doubts": ["Some of these results are doubtful; see the notes after them."], "notes_on_the_results": {"doubts": ["On the potential the singlet saddle's descent towards the reactants stops in a strained form, about 143 kJ/mol over them. The way between the two wasn't sought, so the barrier may be higher."]}, "run_times": ["search over shapes, conformers and spins, with the learned potential OrbMol-v2 (26 atoms): 144 s on 16 vCPUs (AMD EPYC).", "ωB97X-D3(BJ) relaxations and vibrations, and single points in four functionals, in PySCF, 2 runs (23 to 26 atoms): 2,424 to 3,207 s each on 8 vCPUs (AMD EPYC, Intel Xeon).", "search over shapes, conformers and spins, with the learned potential OrbMol-v2, 3 runs (5 to 23 atoms): 13 to 186 s each on 4 vCPUs (AMD EPYC, Intel Xeon).", "ωB97X-D3(BJ) relaxations and vibrations, and single points in four functionals, in PySCF, 2 runs (5 to 8 atoms): 65 to 66 s each on 4 vCPUs (AMD EPYC).", "search for a reaction's path, with the learned potential OrbMol-v2, 2 runs (31 atoms): 2,110 to 2,536 s each on 16 vCPUs (AMD EPYC).", "ωB97X-D3(BJ) saddle search and vibrations, and single points in four functionals, in PySCF (31 atoms): 4,675 s on 16 vCPUs (AMD EPYC)."]}